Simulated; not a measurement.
{"formula": "La7Rh2Te2", "space_group": "Cm", "property": "magnetic ground state among collinear orders", "method": {"name": "r²SCAN", "program": "dft", "known_error": "On metals with no moment on V to Ni or in an f shell in our tests, it told rightly whether a magnet has a net moment or is an antiferromagnet in 4 of 7, gave moments to 7 of 18 that have no magnetic order, and made weak magnets' moments several times too large. Its competing phases and elements may have used any of our builds. Put on one zero, their energies agreed within 0.13 meV per atom in nine of ten, but about one magnetic run in fifty ended in another state."}, "notes": ["The moments are spins alone, and a site's is that within a sphere whose radius is about 0.4 of its atom's shortest bond.", "A label such as La4 counts that element's sites, in the structure's order.", "The values with spin–orbit coupling rest on a further run, with no atom moved and the spins started along c. All the others leave it out."], "caution": "Some of these results are doubtful; see the notes after them.", "values": {"magnetic_order": "ferrimagnetic", "kind_of_order_is_decided_in_this_method": false, "net_moment_μB_per_formula_unit": 0.24, "magnetisation_T": 0.008, "site_moments_μB": {"La4": 0.34, "La6": -0.06, "La2": 0.04, "La1": -0.22, "Rh2": 0.03}, "spin_polarisation_at_fermi_level_percent": -13, "with_spin_orbit": {"sizes_of_spin_moments_μB": {"La": {"from": 0.02, "to": 0.34}}, "net_spin_moment_μB_per_formula_unit": 0.23}, "without_it_on_the_same_k_points": {"sizes_of_spin_moments_μB": {"La": {"from": 0.02, "to": 0.34}}, "net_spin_moment_μB_per_formula_unit": 0.23}, "list_of_orders": [{"order": "parallel spins on La (0.2 μB on only 1/6 of the La)", "energy_meV_per_magnetic_atom": -2.5}, {"order": "parallel spins on La (0.3 μB on only 1/3 of the La)", "energy_meV_per_magnetic_atom": 0}, {"order": "no moments", "energy_meV_per_magnetic_atom": 19.7}]}, "structure": {"cell": {"a": 19.327, "b": 4.114, "c": 10.108, "beta": 119.71}, "sites": [["La", "2a", 0, 0, 0], ["La", "2a", 0.0286, 0, 0.6719], ["La", "2a", 0.2145, 0, 0.0656], ["La", "2a", 0.346, 0, 0.6049], ["La", "2a", 0.4755, 0, 0.3202], ["La", "2a", 0.6608, 0, 0.3224], ["La", "2a", 0.7007, 0, 0.7083], ["Rh", "2a", 0.1051, 0, 0.4708], ["Rh", "2a", 0.6045, 0, 0.8901], ["Te", "2a", 0.352, 0, 0.9428], ["Te", "2a", 0.844, 0, 0.3463]], "relaxed_in": "r²SCAN", "starting_structure": "a guess, made by putting other elements into another crystal's structure, and relaxing or resizing it with learned potentials"}, "ground_state": {"method": "r²SCAN", "program": "dft", "energy_above_hull_meV_per_atom": 53}, "notes_on_the_results": {"notes": ["Another order lies about as low in the rougher runs, and the net moment is small, so the kind of order isn't decided.", "By their coarse meshes of k-points, the list's energies can be several meV off.", "The polarisation is averaged over about 0.1 eV, and is negative since it favours the minority spin.", "The crystal's relaxation began in space group Imm2 with 11 atoms in the primitive cell, and didn't keep that symmetry.", "Spins are parallel out to 4.11 Å, and opposed in all of the La1–La4 pairs at 4.15 Å. DFT often gives a metal weak moments that the real one lacks, so this one's may not be real.", "This is the lowest state found from five collinear starts. The list's distances and energies, per magnetic atom, are from rougher runs with fewer k-points, on the structure relaxed from parallel spins. With the two compared states relaxed and with the full k-points, this state lies 61 meV per magnetic atom below the state that is the list's zero. The atoms that count as magnetic here are 2/7 of the La.", "This order ends lower than any in the list, after a relaxation that strains the crystal by up to 2.1% and shifts atoms by up to 0.56 Å.", "This order's structure is far from that of the state with which it's compared, and no relaxation from it ended with parallel spins, so their difference needn't be a coupling of the spins.", "This order would keep the crystal's symmetry, but gains by a distortion that changes it, to which another order led."]}}